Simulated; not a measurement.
{"reaction": "InCp + PH3 → In(PH2) + CpH", "what": "Protolysis in the gas: the PH2 of PH3 takes the place of Cp on In, and that leaves with its H.", "abbreviations": {"CpH": "cyclopentadiene, C5H6", "Cp": "cyclopentadienyl, C5H5"}, "about": "One reaction of two uncharged molecules in the gas. The first is a precursor for atomic layer or chemical vapour deposition, a fragment of one or the product of its earlier exchanges, and the other a co-reactant, etchant, by-product or radical that it may meet. Such reactions run where doses overlap, and are only analogues of those on a surface. The reaction was listed by rule, so the same pair may react faster in another way, and its molecules may never have been made. Each is taken as a monomer, though some, such as BH3 and many of Al's, dimerise. Formulas show which atoms are joined, and no multiple bonds.", "method": {"program": "PySCF 2.15.1, in Gaussian basis sets with density fitting. Elements beyond Kr have scalar-relativistic core potentials, and lighter ones no relativity.", "search": "The learned potential OrbMol-v2 searched each molecule's shapes, conformers and spins. It sought the path from random guesses with the bonds half made, and by drawing the free molecules together, and followed each saddle down on both sides. Isomers of one complex are taken to interconvert freely.", "structures": "The lowest few forms of each molecule and the lowest path's saddles were relaxed in ωB97X-D3(BJ), in def2-TZVP with def2-SVP on C and H. So were that path's intermediates, and the reactants' complex and the deepest one where the potential binds them by over 34 kJ/mol, in one whole spin. That functional also gave the harmonic vibrations (by finite differences), the dipoles, the Mayer bond orders and the Hirshfeld charges, whose free atoms are spherical, spin-restricted Hartree–Fock ones.", "energies": "Single points on those structures in def2-TZVPD, with no counterpoise correction. ωB97M-V is the main method, and each molecule has the spin that is lowest in it. Open shells are unrestricted, and so is a singlet saddle, pair's complex or molecule with a partly filled d shell, where ωB97X-D3(BJ) finds that lower. Those states were tested for stability only in that functional, from which the others start. The d⁰ molecules of Cr, Ru and Os were tested too, unless a doubt says otherwise, but are taken as open shells only where all four functionals prefer that by 8 kJ/mol or more, since exact exchange favours it. Other singlet molecules are restricted and untested. r²SCAN has no exact exchange, and usually puts barriers too low. Spin–orbit coupling is left out, but for the levels of free O, OH and halogen atoms, which are from separate first-order PBE0 runs in our DFT code.", "CCSD(T)": "On restricted Hartree–Fock orbitals with a frozen core, in def2-TZVPP, plus MP2's change on going to def2-QZVPP. It isn't extrapolated to a complete basis. Transition metals' outer s and p shells, and the d shells of Ga to Br and In to I, are correlated in these valence bases with no counterpoise correction, which overbinds their saddles and complexes (by up to 26 kJ/mol, or 39%, in a few tests in MP2).", "thermal_terms": "Ideal gases at 1 bar, of rigid rotors with unscaled harmonic vibrations, each in one conformer. The entropy of modes under about 100 cm⁻¹ is damped by Grimme's formula. All the methods share these terms.", "rates": "Transition-state theory from the free reactants over each saddle, with Eckart's tunnelling. That is in series with their meeting, as hard spheres 5 Å across, and with the products' parting, by detailed balance with such a meeting (or for a single product, with its falling apart at kT/h). They're forward rates, in the limit of high pressure, with any complex in a steady state. An error of 10 kJ/mol changes one eightfold at 300 °C. The shared entropies' error can be tenfold too, and isn't in the spread."}, "known_errors": ["Against measurements on small molecules, ωB97M-V missed three of our five marks. Its reaction enthalpies are off by 7 kJ/mol on average (8%) in 27 cases with no transition metal, which passed, and by 20 (24%) in 14 with one, which missed. Its 16 rates of abstraction are off threefold on average, which passed. Its 12 other rates are off twentyfold, and their changes between like cases by 106%, which missed. The worst are its only two of transition metals: Ti(NMe2)4 with NH3 is ten million times too slow, for no known reason, and Fe(CO)4 with H2, which changes spin, 20,000 times too fast. Its 20 activation energies are off by 7 kJ/mol (42%), which missed. In that order CCSD(T), which lacks that Ti case, is off by 6%, 16%, elevenfold, eightfold and 21%. Four more cases have no calculated rate. Nearly all the rates are of silanes and germanes, and none is of Mo, W, Ru, Rh or Ir, nor of an exchange between centres, a silylation, an addition to an oxo or a transfer of O.", "In 47 random cases with a rate, most of them small, a separate search from other random starts gave one over ten times higher in 1 (2%), by 300,000 times, and over ten times lower in 2.", "DFT refines only the potential's lowest saddle for a stage, unless that fails. "], "molecules": {"InCp": {"spin": "singlet", "reacting_bonds": ["In–C 2.59 Å, order 0.27; summed over that group's 5 donor atoms, 1.35"], "charges_e": ["In +0.23"], "dipole_D": 0.81, "symmetry_number": 5}, "PH3": {"spin": "singlet", "reacting_bonds": ["H–P 1.42 Å, order 0.98"], "dipole_D": 0.72, "symmetry_number": 3}, "In(PH2)": {"spin": "singlet", "reacting_bonds": ["In–P 2.57 Å, order 0.94"], "charges_e": ["In +0.27"], "dipole_D": 2.01, "symmetry_number": 1}, "CpH": {"spin": "singlet", "reacting_bonds": ["H–C 1.11 Å, order 0.92"], "dipole_D": 0.49, "symmetry_number": 2}}, "reaction_enthalpy_at_298_K_kJ_mol": {"ωB97M-V": 104.4, "PW6B95-D3(BJ)": 108.8, "PBE0-D3(BJ)": 97.7, "r²SCAN-D4": 108.1, "CCSD(T)": 112.3, "range": "14.6 kJ/mol, 14% of their mean size", "signs": "agree"}, "of_which_zero_point_kJ_mol": 4.4, "reaction_entropy_at_298_K_J_mol_K": 35.0, "ωB97M-V_reaction_free_energy_at_1_bar_kJ_mol": {"100 °C": 91.3, "200 °C": 87.7, "300 °C": 84.2, "400 °C": 80.6}, "paths": [{"whole_spin": "singlet", "tries": 128, "path": "The lowest found. A lower one may exist.", "stages": [{"imaginary_mode_cm-1": "1318i", "enthalpy_over_the_free_reactants_at_298_K_kJ_mol": {"ωB97M-V": 142.2, "PW6B95-D3(BJ)": 128.6, "PBE0-D3(BJ)": 102.8, "r²SCAN-D4": 106.8, "CCSD(T)": 142.7, "range": "39.9 kJ/mol, 32% of their mean size", "signs": "agree"}, "of_which_zero_point_kJ_mol": -5.2, "entropy_at_298_K_J_mol_K": -133.9, "parting": ["In–C 2.98 Å, order 0.16; summed over that group's 5 donor atoms, 0.45", "H–P 1.71 Å, order 0.47"], "forming": ["In–P 2.64 Å, order 0.66", "H–C 1.42 Å, order 0.42"], "charge_on_the_first_reactants_atoms_e": 0.01, "structure_Å": "In 0.00 0.00 0.00; C -0.29 0.06 -3.71; H 0.17 -0.75 -4.29; C 0.37 0.89 -2.82; H 1.44 0.91 -2.62; C -0.61 1.82 -2.28; H -0.39 2.66 -1.61; C -1.84 1.54 -2.85; H -2.78 2.07 -2.65; C -1.70 0.38 -3.69; H -2.41 0.09 -4.47; P -1.94 -1.36 -1.16; H -2.01 -0.55 -2.66; H -3.19 -1.36 -0.49; H -1.74 -2.75 -1.30"}], "lowest_complexes_found": [{"what": "the products' complex", "enthalpy_over_the_free_reactants_at_298_K_kJ_mol": {"ωB97M-V": 69.3, "PW6B95-D3(BJ)": 70.0, "PBE0-D3(BJ)": 59.2, "r²SCAN-D4": 70.9, "range": "11.7 kJ/mol, 17% of their mean size", "signs": "agree"}, "entropy_at_298_K_J_mol_K": -108.9, "parting": ["In–C 3.12 Å, order 0.07; summed over that group's 5 donor atoms, 0.26", "H–P 5.36 Å, order 0.00"], "forming": ["In–P 2.60 Å, order 0.88", "H–C 1.10 Å, order 0.92"], "charge_on_the_first_reactants_atoms_e": 0.23}]}], "rates": {"°C": [100, 200, 300, 400], "log10_rate_constant_cm3_per_molecule_and_s": {"ωB97M-V": [-32.8, -28.7, -25.9, -23.9], "PW6B95-D3(BJ)": [-31.0, -27.2, -24.7, -22.9], "PBE0-D3(BJ)": [-27.6, -24.5, -22.4, -20.9], "r²SCAN-D4": [-28.4, -25.1, -22.9, -21.3], "CCSD(T)": [-32.9, -28.8, -26.0, -23.9], "range": [5.3, 4.3, 3.6, 3.0]}, "ωB97M-V_log10_chance_per_collision": [-23.5, -19.4, -16.6, -14.7], "ωB97M-V_limited_at_300_°C_by": "a saddle", "ωB97M-V_tunnelling_factor_at_the_highest_saddle": [3.4, 2.1, 1.6, 1.4]}, "run_times": ["search over shapes, conformers and spins, with the learned potential OrbMol-v2, 4 runs (4 to 11 atoms): 10 to 26 s each on 4 vCPUs (AMD EPYC, Intel Xeon).", "ωB97X-D3(BJ) relaxations and vibrations, and single points in four functionals, in PySCF, 4 runs (4 to 11 atoms): 21 to 326 s each on 4 vCPUs (AMD EPYC, Intel Xeon).", "search for a reaction's path, with the learned potential OrbMol-v2, 2 runs (15 atoms): 331 to 350 s each on 16 vCPUs (Intel Xeon).", "ωB97X-D3(BJ) saddle search and vibrations, and single points in four functionals, in PySCF (15 atoms): 587 s on 8 vCPUs (AMD EPYC).", "ωB97X-D3(BJ) relaxation of a complex, its vibrations, and single points in four functionals, in PySCF (15 atoms): 648 s on 8 vCPUs (AMD EPYC).", "CCSD(T) in a triple-zeta basis, and MP2 in that and a quadruple-zeta one, in PySCF, 2 runs (11 to 15 atoms): 624 to 2,651 s each on 16 vCPUs (AMD EPYC, Intel Xeon).", "CCSD(T) in a triple-zeta basis, and MP2 in that and a quadruple-zeta one, in PySCF, 2 runs (4 atoms): 7 to 33 s each on 4 vCPUs (AMD EPYC).", "CCSD(T) in a triple-zeta basis, and MP2 in that and a quadruple-zeta one, in PySCF (11 atoms): 295 s on 8 vCPUs (AMD EPYC)."]}